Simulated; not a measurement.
{"material": "Pnnm FeP₂(101) on F-43m CdS(100)", "family": "junctions of semiconductors and insulators", "design": {"substrate": "CdS F-43m", "film": "FeP2", "fit": 1}, "method": "One abrupt interface between two stoichiometric slabs in vacuum, at 0 K, with the film strained to the substrate. Indices are on the axes of each space group's standard setting. Each crystal was relaxed beforehand in r²SCAN+rVV10 in VASP. The learned potential PET-MAD ranked its faces and endings, and with D3 chose the arrangement, and but for magnetic metals and some other magnets set the film's thinning and inner displacements and each slab's far face, which DFT holds as they are. r²SCAN+rVV10 in our DFT code (PAW, 480 eV, dipole correction) relaxed up to 6 Å on each side of the interface, and the same atoms of each slab alone, for up to three pairs of endings. The values are those of the pair with the highest work of separation less the cost of its two cuts, which is the potential's less what the bare slabs gain in DFT. Band edges are those of the unstrained bulk crystals in HSE06, plus any spin–orbit shift from r²SCAN in VASP, lined up by the atoms' potentials in each slab's middle, and followed to the interface along any field there.", "check_against_measurements": {"summary": "The valence offsets were compared with published measurements on 103 pairs, whatever face was measured, and the conduction offsets on 40, many of them derived from measured gaps. They were 0.91 and 0.93 eV off (root mean square). Half of the valence offsets were within 0.38 eV, but 19 missed by over 1 eV, and the worst by 3.9 eV. Sorted afterwards, those with a face that is said to be made neutral by a partly filled plane, or with a warning of a field, did no better than predicting no change, and those with a gap of over 6 eV were about 1.2 eV off. The work and the dipole are unchecked. About a fifth of the library was added after this comparison: most of its magnets, ordered alloys and semimetals, every crystal of over 24 atoms, and those with Pr, Nd or a noble gas.", "properties": {"valence offset": {"bar": "missed, with a mean error in a change of 0.92 eV, against a bar of 0.35 and 1.76 for predicting no change", "least_change_taken_as_resolved": "0.95 eV"}, "conduction offset": {"bar": "missed, with a mean error in a change of 0.70 eV, against a bar of 0.35 and 1.42 for predicting no change", "least_change_taken_as_resolved": "0.95 eV"}}}, "known_limit": "Our DFT code often warns that a k-mesh, which is shifted off Γ, lacks the crystal's symmetry. For 107 bulk crystals with that warning, the HSE06 gaps were within 0.1 eV of VASP's. Its effect on the slabs is untested.", "warnings": ["Nothing tests how far the two crystals would react in time, or whether this interface could be grown. Other faces, endings or oxygen contents can give very different values."], "caution": "Some of these results are doubtful; see the notes after them.", "substrate": {"formula": "CdS", "space_group": "F-43m", "lattice_lengths_A": [5.862, 5.862, 5.862], "face": "(100)", "cells_in_the_ending": 2, "outer_planes_before_relaxing": "S, Cd₂ at 1.5 Å, S₂ at 2.9 Å", "on_the_relaxed_bare_face": "each element's outermost atom lies at a depth of 0.0 Å for S and 1.7 Å for Cd", "hse06_gap_eV": 2.11, "r2scan_rvv10_gap_without_spin_orbit_coupling_eV": 1.5, "spin_orbit_coupling_included": true, "bare_ionisation_energy_eV": 7.82, "bare_electron_affinity_eV": 5.71}, "film": {"formula": "FeP2", "space_group": "Pnnm", "lattice_lengths_A": [4.918, 5.621, 2.711], "face": "(101)", "cells_in_the_ending": 1, "outer_planes_before_relaxing": "P₂, Fe₂ at 0.4 Å, P₂ at 0.8 Å, P₂ at 2.4 Å", "on_the_relaxed_bare_face": "each element's outermost atom lies at a depth of 0.0 Å for P and 0.3 Å for Fe", "note": "The lattice lengths are the unstrained crystal's, and the bare levels the strained film's.", "hse06_gap_eV": 1.61, "r2scan_rvv10_gap_without_spin_orbit_coupling_eV": 0.68, "spin_orbit_coupling_included": false, "bare_ionisation_energy_eV": 5.87, "bare_electron_affinity_eV": 4.25}, "fit": "1 cell of FeP₂(101) on 2 of CdS(100), with [010] along [001], in 34.4 Å² and 92 atoms; the film is strained by +4.4% and +4.3% in the plane and −1.5% along its normal", "values": {"valence_offset_eV": 0.61, "conduction_offset_eV": 0.11, "work_of_separation_J_per_m2": 1.62, "shortest_distance_across_A": 2.1, "interface_dipole_eV": -1.34, "alignment": "between types I and II, as the two conduction edges are nearly level"}, "standard_errors": {}, "definitions": {"valence_offset_eV": "The film's valence edge less the substrate's.", "conduction_offset_eV": "The film's conduction edge less the substrate's.", "work_of_separation_J_per_m2": "The energy to part the interface into two relaxed slabs, with the film still strained.", "shortest_distance_across_A": "The shortest distance between an atom of the substrate and one of the film.", "interface_dipole_eV": "How far joining raises the film's levels against the substrate's, from where a common vacuum level puts them."}, "search": ["the learned potential PET-MAD, with D3's dispersion, relaxed 32 placings of 2 pairs of endings, and has a work of separation of 1.54 J/m² for this one", "CdS(100) is made neutral by a partly filled outer plane, and ends, before relaxing and in 2 cells of its face, in S, Cd₂ at 1.5 Å, S₂ at 2.9 Å", "FeP₂ ends, before relaxing and in one cell of its face, in P₂, Fe₂ at 0.4 Å, P₂ at 0.8 Å, P₂ at 2.4 Å"], "other_endings": ["in the same DFT with CdS ending in Cd, S₂ at 1.5 Å, Cd₂ at 2.9 Å, which ranks 0.32 J/m² behind: valence offset +0.83 eV, conduction offset +0.34 eV, dipole +0.49 eV and work of separation 1.00 J/m², with a bare ionisation energy of 6.21 eV for CdS and Fe–S nearest across (its joined cell's furthest atom, of Cd, moved 1.34 Å; less sure, for a field in a slab, next to no gap in the joined cell, states deep in a bare slab's gap, a rearranged joined cell and a rearranged bare slab)"], "bonding": "shortest distance across 2.10 Å (P–S, the film's atom first); contacts within 1.17 times their covalent radii and 0.7 Å of both atoms' shortest: P–S 2.9 per nm² at 2.10 Å, Fe–S 2.9 per nm² at 2.31 Å, P–Cd 2.9 per nm² at 2.65 Å, Fe–Cd 2.9 per nm² at 2.67 Å", "structure": {"cell_A": [[4.145, 4.145, 0.0], [-4.145, 4.145, 0.0], [0.0, 0.0, 60.48]], "symbols": "S Cd Cd S S Cd Cd S S Cd Cd S S Cd Cd S S Cd Cd S S Cd Cd S S Cd Cd S S Cd Cd S P P Fe Fe P P P P Fe Fe P P P P Fe Fe P P P P Fe Fe P P P P Fe Fe P P P P Fe Fe P P P P Fe Fe P P P P Fe Fe P P P P Fe Fe P P P P Fe Fe P P", "substrate_atoms": 32, "positions_from_the_learned_potential_A": [[1.97, 4.14, 7.24], [2.1, 2.54, 9.0], [2.1, 5.75, 8.99], [0.01, 2.07, 10.4], [0.02, 6.22, 10.4], [-4.13, 4.14, 11.88], [-0.02, 4.15, 11.87], [2.07, 4.15, 13.33], [-2.07, 4.15, 13.33], [-2.07, 6.22, 14.8], [-2.07, 2.07, 14.8], [-0.0, 2.07, 16.26], [-0.0, 6.22, 16.26], [-4.15, 4.15, 17.73], [0.0, 4.15, 17.73], [2.07, 4.15, 19.19], [-2.07, 4.15, 19.19], [2.07, 2.07, 20.66], [-2.07, 2.07, 20.66], [-0.0, 2.07, 22.12], [-0.0, 6.22, 22.12], [-4.15, 4.15, 23.59], [0.0, 4.15, 23.59], [2.07, 4.15, 25.05], [-2.07, 4.15, 25.05], [2.01, 2.04, 26.53], [-1.96, 2.1, 26.5], [-0.01, 1.97, 28.09], [0.04, 6.28, 27.85], [3.67, 3.88, 29.65], [0.38, 4.19, 29.21], [-2.08, 4.36, 30.15], [1.04, 6.48, 53.24], [-0.12, 1.18, 53.24], [-1.07, 3.18, 52.92], [3.18, 3.29, 52.92], [1.06, 4.21, 52.78], [-2.0, 5.3, 52.77], [0.09, 7.33, 51.05], [-0.97, 2.12, 51.05], [-1.97, 4.19, 50.68], [2.16, 4.18, 50.68], [0.11, 5.15, 50.31], [1.2, 2.1, 50.3], [3.31, 4.11, 48.77], [-1.9, 3.04, 48.77], [-2.9, 5.1, 48.38], [1.25, 5.1, 48.38], [-0.82, 6.1, 47.98], [0.25, 3.03, 47.98], [2.34, 5.08, 46.43], [-2.87, 4.0, 46.43], [0.28, 1.93, 46.04], [0.28, 6.07, 46.04], [2.36, 2.92, 45.64], [-0.72, 3.99, 45.64], [1.38, 6.04, 44.1], [0.31, 0.82, 44.1], [-0.69, 2.89, 43.7], [-0.69, 7.03, 43.7], [1.39, 3.89, 43.3], [-1.69, 4.96, 43.3], [0.41, 7.01, 41.76], [-0.65, 1.79, 41.76], [-1.65, 3.86, 41.36], [2.49, 3.86, 41.36], [0.43, 4.85, 40.97], [1.49, 1.78, 40.96], [3.59, 3.83, 39.42], [-1.62, 2.75, 39.42], [-2.62, 4.82, 39.03], [1.53, 4.82, 39.03], [-0.54, 5.82, 38.63], [0.53, 2.74, 38.63], [2.63, 4.79, 37.08], [-2.59, 3.72, 37.08], [0.56, 1.64, 36.69], [0.56, 5.79, 36.69], [-1.48, 6.78, 36.29], [-0.42, 3.68, 36.3], [1.72, 5.71, 34.76], [-3.5, 4.63, 34.77], [-0.33, 2.52, 34.38], [-0.32, 6.69, 34.39], [1.76, 3.54, 34.0], [-1.31, 4.58, 34.02], [0.75, 6.68, 32.34], [-0.36, 1.47, 32.33], [-1.28, 3.55, 32.13], [2.85, 3.5, 32.13], [0.83, 4.48, 31.73], [-2.26, 5.66, 31.77]], "relaxed_positions_A": [[1.97, 4.14, 7.24], [2.1, 2.54, 9.0], [2.1, 5.75, 8.99], [0.01, 2.07, 10.4], [0.02, 6.22, 10.4], [-4.13, 4.14, 11.88], [-0.02, 4.15, 11.87], [2.07, 4.15, 13.33], [-2.07, 4.15, 13.33], [-2.07, 6.22, 14.8], [-2.07, 2.07, 14.8], [0.0, 2.07, 16.26], [0.0, 6.22, 16.26], [-4.15, 4.15, 17.73], [0.0, 4.15, 17.73], [2.07, 4.15, 19.19], [-2.07, 4.15, 19.19], [2.07, 2.07, 20.66], [-2.07, 2.07, 20.66], [0.0, 2.07, 22.12], [0.0, 6.22, 22.12], [-4.15, 4.15, 23.59], [0.0, 4.15, 23.59], [2.07, 4.15, 25.05], [-2.07, 4.15, 25.05], [2.08, 2.04, 26.53], [-2.02, 2.11, 26.5], [-0.01, 1.95, 28.02], [0.06, 6.19, 27.93], [3.66, 3.96, 29.59], [0.42, 4.06, 29.29], [-2.11, 4.42, 30.09], [1.08, 6.46, 53.3], [-0.08, 1.16, 53.3], [-1.03, 3.16, 52.99], [3.22, 3.27, 52.99], [1.1, 4.19, 52.84], [-1.95, 5.28, 52.84], [0.13, 7.31, 51.12], [-0.93, 2.1, 51.12], [-1.92, 4.17, 50.75], [2.2, 4.16, 50.75], [0.15, 5.13, 50.37], [1.25, 2.08, 50.37], [3.36, 4.09, 48.84], [-1.86, 3.02, 48.84], [-2.85, 5.09, 48.44], [1.29, 5.08, 48.44], [-0.77, 6.08, 48.05], [0.29, 3.01, 48.04], [2.39, 5.06, 46.5], [-2.82, 3.98, 46.5], [0.32, 1.91, 46.1], [0.33, 6.05, 46.11], [2.4, 2.9, 45.71], [-0.67, 3.97, 45.71], [1.42, 6.02, 44.16], [0.36, 0.8, 44.16], [-0.64, 2.87, 43.77], [-0.64, 7.02, 43.77], [1.44, 3.87, 43.37], [-1.64, 4.94, 43.37], [0.46, 6.99, 41.82], [-0.61, 1.77, 41.82], [-1.61, 3.84, 41.43], [2.54, 3.84, 41.43], [0.47, 4.83, 41.03], [1.54, 1.76, 41.03], [3.64, 3.81, 39.49], [-1.57, 2.73, 39.49], [-2.57, 4.8, 39.09], [1.57, 4.8, 39.09], [-0.49, 5.8, 38.7], [0.57, 2.72, 38.69], [2.67, 4.78, 37.15], [-2.54, 3.7, 37.15], [0.61, 1.62, 36.75], [0.61, 5.77, 36.75], [-1.44, 6.76, 36.36], [-0.39, 3.68, 36.34], [1.71, 5.74, 34.81], [-3.52, 4.67, 34.79], [-0.35, 2.55, 34.39], [-0.35, 6.73, 34.39], [1.73, 3.55, 34.05], [-1.35, 4.65, 34.04], [0.69, 6.8, 32.35], [-0.42, 1.57, 32.28], [-1.29, 3.66, 32.11], [2.73, 3.59, 32.07], [0.76, 4.56, 31.87], [-2.32, 5.71, 31.73]], "largest_force_eV_per_A": 0.058}, "notes_on_the_results": {"warnings": ["CdS's bare levels, and so the dipole, are those of its partly filled plane, and may be far from a real surface's. So may the line-up, where the crystals hardly bond.", "Alone, the slab of FeP₂ has states deep in its gap, as a face that isn't fully reconstructed does. Its bare levels, the dipole and the work may therefore be far from a real surface's, and so may the line-up where the crystals hardly bond.", "The joined cell has next to no gap in r²SCAN, so the offsets depend on how the states there are filled."]}, "run_times": ["structure search with the learned potential PET-MAD and D3 (92 atoms): 173 s on 16 vCPUs (Intel Xeon).", "r²SCAN+rVV10 potentials and edges of a bulk crystal in our DFT code, 2 runs (2 to 6 atoms): 7 to 13 s each on 16 vCPUs (AMD EPYC, Intel Xeon).", "HSE06 band edges of a bulk crystal in our DFT code, 2 runs (2 to 6 atoms): 6 to 7 s each on 16 vCPUs (AMD EPYC, Intel Xeon).", "r²SCAN+rVV10 relaxation of a slab in our DFT code, 5 runs (32 to 92 atoms): 45 to 788 s each on 16 vCPUs (Intel Xeon).", "r²SCAN+rVV10 single point of a slab in our DFT code, 5 runs (32 to 92 atoms): 18 to 124 s each on 16 vCPUs (AMD EPYC, Intel Xeon)."]}